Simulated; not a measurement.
{"formula": "Ca3La4O9", "space_group": "R3", "property": "Bader charges", "method": {"name": "r²SCAN, with Bader's analysis of the density", "program": "our DFT code", "known_error": "In our tests on over 100 crystals, our DFT code's and VASP's mean charges of an element differed by 0.01 e in the median, and by about 0.3 e at most, in perchlorates, where our DFT code's match a calculation with all the electrons."}, "notes": ["A Bader charge is not an oxidation state: in a salt it's usually smaller, and in an alloy it also counts how the atoms share the space.", "Our own script averages the atoms' charges, and gives any maximum of the density on a bond between two like atoms of a non-metal or metalloid to those atoms.", "The remaining notes are on the crystal's structure and ground state.", "The gap in r²SCAN is typically 20 to 30% too narrow, by our tests."], "caution": "The crystal's structure or ground state is in some doubt; see the notes after the results.", "structure": {"cell": {"a": 6.029, "c": 26.612}, "sites": [["Ca", "3a", 0, 0, 0], ["Ca", "3a", 0, 0, 0.1808], ["Ca", "3a", 0, 0, 0.5635], ["La", "3a", 0, 0, 0.3064], ["La", "3a", 0, 0, 0.4365], ["La", "3a", 0, 0, 0.7376], ["La", "3a", 0, 0, 0.8722], ["O", "9b", 0.0229, 0.6668, 0.036], ["O", "9b", 0.0269, 0.3381, 0.9225], ["O", "9b", 0.0233, 0.6948, 0.4857]], "relaxed_in": "r²SCAN", "starting_structure": "a guess, made by putting other elements into a known structure and scaling its cell"}, "values": {"mean_charges_e": {"Ca": 1.56, "La": 2.05, "O": -1.43}, "mean_basin_volumes_Å3": {"Ca": 13.3, "La": 19.5, "O": 17.9}}, "ground_state": {"method": "r²SCAN", "program": "our DFT code", "energy_above_hull_meV_per_atom": 186, "magnetic_order": "none"}, "notes_on_the_results": {"notes": ["The remaining notes are on the crystal's structure and ground state.", "The crystal's relaxation moved far from the starting structure."]}, "run_times": {"this_property": ["Our DFT code, r²SCAN single point with Bader charges (16 atoms, 196 k-points): 13 s on 16 vCPUs (AMD EPYC)."]}}